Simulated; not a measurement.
{"material": "P6₃mc GaN(11-20) on R-3m CdCN₂(01-12)", "family": "junctions of semiconductors and insulators", "design": {"substrate": "CdCN2", "film": "GaN", "fit": 1}, "method": "One abrupt interface between two stoichiometric slabs in vacuum, at 0 K, with the film strained to the substrate. Indices are on the axes of each space group's standard setting. Each crystal was relaxed beforehand in r²SCAN+rVV10 in VASP. The learned potential PET-MAD ranked its faces and endings, and with D3 chose the arrangement, and but for magnetic metals and some other magnets set the film's thinning and inner displacements and each slab's far face, which DFT holds as they are. r²SCAN+rVV10 in our DFT code (PAW, 480 eV, dipole correction) relaxed up to 6 Å on each side of the interface, and the same atoms of each slab alone, for up to three pairs of endings. The values are those of the pair with the highest work of separation less the cost of its two cuts, which is the potential's less what the bare slabs gain in DFT. Band edges are those of the unstrained bulk crystals in HSE06, plus any spin–orbit shift from r²SCAN in VASP, lined up by the atoms' potentials in each slab's middle, and followed to the interface along any field there.", "check_against_measurements": {"summary": "The valence offsets were compared with published measurements on 103 pairs, whatever face was measured, and the conduction offsets on 40, many of them derived from measured gaps. They were 0.91 and 0.93 eV off (root mean square). Half of the valence offsets were within 0.38 eV, but 19 missed by over 1 eV, and the worst by 3.9 eV. Sorted afterwards, those with a face that is said to be made neutral by a partly filled plane, or with a warning of a field, did no better than predicting no change, and those with a gap of over 6 eV were about 1.2 eV off. The work and the dipole are unchecked. About a fifth of the library was added after this comparison: most of its magnets, ordered alloys and semimetals, every crystal of over 24 atoms, and those with Pr, Nd or a noble gas.", "properties": {"valence offset": {"bar": "missed, with a mean error in a change of 0.92 eV, against a bar of 0.35 and 1.76 for predicting no change", "least_change_taken_as_resolved": "0.95 eV"}, "conduction offset": {"bar": "missed, with a mean error in a change of 0.70 eV, against a bar of 0.35 and 1.42 for predicting no change", "least_change_taken_as_resolved": "0.95 eV"}}}, "known_limit": "Our DFT code often warns that a k-mesh, which is shifted off Γ, lacks the crystal's symmetry. For 107 bulk crystals with that warning, the HSE06 gaps were within 0.1 eV of VASP's. Its effect on the slabs is untested.", "warnings": ["Nothing tests how far the two crystals would react in time, or whether this interface could be grown. Other faces, endings or oxygen contents can give very different values."], "substrate": {"formula": "CdCN2", "space_group": "R-3m", "lattice_lengths_A": [3.533, 3.533, 14.586], "face": "(01-12)", "cells_in_the_ending": 1, "outer_planes_before_relaxing": "N, CdC at 0.5 Å, N at 1.0 Å, N at 2.8 Å", "on_the_relaxed_bare_face": "each element's outermost atom lies at a depth of 0.0 Å for N, 0.3 Å for C and 0.4 Å for Cd", "hse06_gap_eV": 3.6, "r2scan_rvv10_gap_without_spin_orbit_coupling_eV": 2.73, "spin_orbit_coupling_included": true, "bare_ionisation_energy_eV": 5.7, "bare_electron_affinity_eV": 2.11}, "film": {"formula": "GaN", "space_group": "P6_3mc", "lattice_lengths_A": [3.182, 3.182, 5.183], "face": "(11-20)", "cells_in_the_ending": 1, "outer_planes_before_relaxing": "Ga₂N₂, Ga₂N₂ at 1.6 Å", "on_the_relaxed_bare_face": "each element's outermost atom lies at a depth of 0.0 Å for N and 0.2 Å for Ga", "note": "The lattice lengths are the unstrained crystal's, and the bare levels the strained film's.", "hse06_gap_eV": 3.2, "r2scan_rvv10_gap_without_spin_orbit_coupling_eV": 2.32, "spin_orbit_coupling_included": true, "bare_ionisation_energy_eV": 6.6, "bare_electron_affinity_eV": 3.4}, "fit": "2 cells of GaN(11-20) on 3 of CdCN₂(01-12), with [0001] along [01-1-1], in 55.9 Å² and 180 atoms; the film is strained by +1.7% and −3.9% in the plane and +1.2% along its normal", "values": {"valence_offset_eV": -0.25, "conduction_offset_eV": -0.65, "work_of_separation_J_per_m2": 0.8, "shortest_distance_across_A": 2.01, "interface_dipole_eV": 0.65, "alignment": "staggered (type II), with the lower conduction edge in GaN and the higher valence edge in CdCN₂"}, "standard_errors": {}, "definitions": {"valence_offset_eV": "The film's valence edge less the substrate's.", "conduction_offset_eV": "The film's conduction edge less the substrate's.", "work_of_separation_J_per_m2": "The energy to part the interface into two relaxed slabs, with the film still strained.", "shortest_distance_across_A": "The shortest distance between an atom of the substrate and one of the film.", "interface_dipole_eV": "How far joining raises the film's levels against the substrate's, from where a common vacuum level puts them."}, "search": ["the learned potential PET-MAD, with D3's dispersion, relaxed 32 placings, and has a work of separation of 0.69 J/m² for this one", "CdCN₂ ends, before relaxing and in one cell of its face, in N, CdC at 0.5 Å, N at 1.0 Å, N at 2.8 Å", "GaN ends, before relaxing and in one cell of its face, in Ga₂N₂, Ga₂N₂ at 1.6 Å"], "other_endings": [], "bonding": "shortest distance across 2.01 Å (Ga–N, the film's atom first); contacts within 1.17 times their covalent radii and 0.7 Å of both atoms' shortest: Ga–N 3.6 per nm² at 2.01–2.08 Å, N–Cd 1.8 per nm² at 2.35 Å, Ga–Cd 3.6 per nm² at 2.86–3.10 Å", "structure": {"cell_A": [[0.0, 5.273, 0.0], [-10.599, 0.0, 0.0], [0.0, 0.0, 50.4]], "symbols": "N Cd C N N Cd C N N Cd C N N Cd C N N Cd C N N Cd C N N Cd C N N Cd C N N Cd C N N Cd C N N Cd C N N Cd C N N Cd C N N Cd C N N Cd C N N Cd C N N Cd C N N Cd C N N Cd C N N Cd C N N Cd C N Ga Ga N N Ga Ga N N Ga Ga N N Ga Ga N N Ga Ga N N Ga Ga N N Ga Ga N N Ga Ga N N Ga Ga N N Ga Ga N N Ga Ga N N Ga Ga N N Ga Ga N N Ga Ga N N Ga Ga N N Ga Ga N N Ga Ga N N Ga Ga N N Ga Ga N N Ga Ga N N Ga Ga N N Ga Ga N N Ga Ga N N Ga Ga N N", "substrate_atoms": 84, "positions_from_the_learned_potential_A": [[-5.3, 1.88, 6.53], [-7.06, 3.27, 6.93], [-5.3, 0.7, 6.84], [-5.3, 4.78, 7.18], [-3.53, 3.13, 9.28], [-5.3, 4.62, 9.62], [-7.07, 1.98, 9.69], [-7.06, 0.82, 10.1], [-5.3, 4.31, 11.98], [-7.07, 0.54, 12.45], [-5.3, 3.17, 12.45], [-5.3, 2.04, 12.93], [-3.53, 0.22, 14.8], [-5.3, 1.72, 15.28], [-7.07, 4.36, 15.28], [-7.07, 3.22, 15.75], [-5.3, 1.4, 17.62], [-7.07, 2.91, 18.1], [-5.3, 0.27, 18.1], [-5.3, 4.41, 18.57], [-3.55, 2.59, 20.49], [-5.33, 4.11, 20.95], [-7.02, 1.56, 21.07], [-7.0, 0.48, 21.66], [-5.42, 3.83, 23.42], [-6.84, 0.46, 23.93], [-5.06, 2.78, 23.93], [-4.71, 1.71, 24.45], [-1.76, 1.88, 6.53], [-3.53, 3.27, 6.93], [-1.76, 0.7, 6.84], [-1.76, 4.78, 7.18], [-0.0, 3.13, 9.28], [-1.77, 4.62, 9.62], [-3.53, 1.98, 9.69], [-3.53, 0.82, 10.1], [-1.77, 4.31, 11.98], [-3.53, 0.54, 12.45], [-1.77, 3.17, 12.45], [-1.77, 2.04, 12.93], [-0.0, 0.22, 14.8], [-1.77, 1.72, 15.28], [-3.53, 4.36, 15.28], [-3.53, 3.22, 15.75], [-1.77, 1.4, 17.62], [-3.53, 2.91, 18.1], [-1.77, 0.27, 18.1], [-1.77, 4.41, 18.57], [-0.02, 2.62, 20.41], [-1.77, 4.13, 20.89], [-3.59, 1.43, 20.9], [-3.62, 0.27, 21.31], [-1.7, 3.86, 23.33], [-3.45, 5.19, 23.73], [-1.71, 2.61, 23.36], [-1.75, 1.42, 23.32], [-8.83, 1.88, 6.53], [-10.6, 3.27, 6.93], [-8.83, 0.7, 6.84], [-8.83, 4.78, 7.18], [-7.07, 3.13, 9.28], [-8.83, 4.62, 9.62], [-0.0, 1.98, 9.69], [-10.6, 0.82, 10.1], [-8.83, 4.31, 11.98], [0.0, 0.54, 12.45], [-8.83, 3.17, 12.45], [-8.83, 2.04, 12.93], [-7.07, 0.22, 14.8], [-8.83, 1.72, 15.28], [0.0, 4.36, 15.28], [-10.6, 3.22, 15.75], [-8.83, 1.4, 17.62], [0.0, 2.91, 18.1], [-8.83, 0.27, 18.1], [-8.83, 4.41, 18.57], [-7.04, 2.63, 20.47], [-8.8, 4.12, 20.87], [-10.57, 1.46, 20.8], [-10.52, 0.3, 21.19], [-8.89, 3.69, 23.1], [-10.58, 5.27, 23.58], [-9.03, 2.63, 23.64], [-9.11, 1.53, 24.24], [-9.96, 4.65, 43.64], [-6.09, 2.01, 43.64], [-9.75, 1.18, 43.87], [-6.31, 3.82, 43.87], [-7.15, 4.51, 42.28], [-8.9, 1.87, 42.28], [-7.11, 1.19, 42.25], [-8.94, 3.83, 42.25], [-9.79, 4.51, 40.62], [-6.26, 1.87, 40.62], [-9.76, 1.2, 40.64], [-6.3, 3.84, 40.64], [-7.13, 4.5, 39.03], [-8.92, 1.87, 39.03], [-7.12, 1.19, 39.03], [-8.94, 3.83, 39.03], [-9.78, 4.5, 37.42], [-6.27, 1.87, 37.42], [-9.77, 1.19, 37.42], [-6.29, 3.83, 37.42], [-7.13, 4.5, 35.81], [-8.92, 1.87, 35.81], [-7.12, 1.19, 35.81], [-8.94, 3.83, 35.81], [-9.78, 4.5, 34.2], [-6.27, 1.87, 34.2], [-9.77, 1.19, 34.2], [-6.29, 3.83, 34.2], [-7.13, 4.5, 32.59], [-8.92, 1.87, 32.59], [-7.12, 1.19, 32.59], [-8.94, 3.83, 32.59], [-9.78, 4.51, 31.0], [-6.27, 1.86, 30.98], [-9.76, 1.19, 30.99], [-6.28, 3.81, 31.01], [-7.13, 4.49, 29.44], [-8.92, 1.86, 29.37], [-7.11, 1.17, 29.37], [-8.94, 3.82, 29.4], [-9.81, 4.49, 27.79], [-6.24, 1.82, 27.74], [-9.78, 1.18, 27.76], [-6.25, 3.78, 27.83], [-7.35, 4.53, 26.53], [-8.87, 1.89, 26.2], [-7.13, 1.07, 26.18], [-8.99, 3.78, 26.22], [-4.66, 4.65, 43.64], [-0.79, 2.01, 43.64], [-4.45, 1.18, 43.87], [-1.01, 3.82, 43.87], [-1.85, 4.51, 42.28], [-3.6, 1.87, 42.28], [-1.81, 1.19, 42.25], [-3.64, 3.83, 42.25], [-4.49, 4.51, 40.62], [-0.96, 1.87, 40.62], [-4.46, 1.2, 40.64], [-1.0, 3.84, 40.64], [-1.83, 4.5, 39.03], [-3.62, 1.87, 39.03], [-1.82, 1.19, 39.03], [-3.64, 3.83, 39.03], [-4.48, 4.5, 37.42], [-0.97, 1.87, 37.42], [-4.47, 1.19, 37.42], [-0.99, 3.83, 37.42], [-1.83, 4.5, 35.81], [-3.62, 1.87, 35.81], [-1.82, 1.19, 35.81], [-3.64, 3.83, 35.81], [-4.48, 4.5, 34.2], [-0.97, 1.87, 34.2], [-4.47, 1.19, 34.2], [-0.99, 3.83, 34.2], [-1.83, 4.5, 32.59], [-3.62, 1.87, 32.59], [-1.82, 1.19, 32.59], [-3.64, 3.83, 32.59], [-4.48, 4.51, 30.99], [-0.97, 1.87, 30.99], [-4.47, 1.2, 30.98], [-0.98, 3.83, 31.0], [-1.85, 4.52, 29.43], [-3.62, 1.88, 29.37], [-1.81, 1.2, 29.4], [-3.65, 3.84, 29.37], [-4.48, 4.53, 27.73], [-0.98, 1.87, 27.75], [-4.45, 1.22, 27.74], [-0.99, 3.82, 27.82], [-1.98, 4.67, 26.45], [-3.57, 2.02, 26.16], [-1.84, 1.21, 26.2], [-3.64, 3.92, 26.11]], "relaxed_positions_A": [[-5.3, 1.88, 6.53], [-7.06, 3.27, 6.93], [-5.3, 0.7, 6.84], [-5.3, 4.78, 7.18], [-3.53, 3.13, 9.28], [-5.3, 4.62, 9.62], [-7.07, 1.98, 9.69], [-7.06, 0.82, 10.1], [-5.3, 4.31, 11.98], [-7.07, 0.54, 12.45], [-5.3, 3.17, 12.45], [-5.3, 2.04, 12.93], [-3.53, 0.22, 14.8], [-5.3, 1.72, 15.28], [-7.07, 4.36, 15.28], [-7.07, 3.22, 15.75], [-5.3, 1.4, 17.62], [-7.07, 2.91, 18.1], [-5.3, 0.27, 18.1], [-5.3, 4.41, 18.57], [-3.54, 2.56, 20.49], [-5.33, 4.09, 20.95], [-7.02, 1.56, 21.06], [-7.01, 0.49, 21.65], [-5.45, 3.79, 23.38], [-6.89, 0.42, 23.92], [-5.08, 2.74, 23.89], [-4.72, 1.68, 24.43], [-1.76, 1.88, 6.53], [-3.53, 3.27, 6.93], [-1.76, 0.7, 6.84], [-1.76, 4.78, 7.18], [-0.0, 3.13, 9.28], [-1.77, 4.62, 9.62], [-3.53, 1.98, 9.69], [-3.53, 0.82, 10.1], [-1.77, 4.31, 11.98], [-3.53, 0.54, 12.45], [-1.77, 3.17, 12.45], [-1.77, 2.04, 12.93], [0.0, 0.22, 14.8], [-1.77, 1.72, 15.28], [-3.53, 4.36, 15.28], [-3.53, 3.22, 15.75], [-1.77, 1.4, 17.62], [-3.53, 2.91, 18.1], [-1.77, 0.27, 18.1], [-1.77, 4.41, 18.57], [-0.03, 2.62, 20.42], [-1.77, 4.13, 20.91], [-3.59, 1.4, 20.9], [-3.63, 0.24, 21.31], [-1.68, 3.86, 23.38], [-3.48, 5.15, 23.74], [-1.71, 2.61, 23.36], [-1.77, 1.42, 23.27], [-8.83, 1.88, 6.53], [-10.6, 3.27, 6.93], [-8.83, 0.7, 6.84], [-8.83, 4.78, 7.18], [-7.07, 3.13, 9.28], [-8.83, 4.62, 9.62], [-0.0, 1.98, 9.69], [-10.6, 0.82, 10.1], [-8.83, 4.31, 11.98], [0.0, 0.54, 12.45], [-8.83, 3.17, 12.45], [-8.83, 2.04, 12.93], [-7.07, 0.22, 14.8], [-8.83, 1.72, 15.28], [0.0, 4.36, 15.28], [-10.6, 3.22, 15.75], [-8.83, 1.4, 17.62], [0.0, 2.91, 18.1], [-8.83, 0.27, 18.1], [-8.83, 4.41, 18.57], [-7.04, 2.63, 20.45], [-8.8, 4.12, 20.87], [-10.57, 1.45, 20.8], [-10.51, 0.29, 21.2], [-8.85, 3.71, 23.1], [-10.59, 5.27, 23.61], [-9.02, 2.64, 23.61], [-9.14, 1.54, 24.21], [-9.96, 4.64, 43.62], [-6.08, 2.01, 43.62], [-9.74, 1.18, 43.85], [-6.3, 3.82, 43.85], [-7.15, 4.5, 42.26], [-8.9, 1.87, 42.26], [-7.11, 1.19, 42.23], [-8.93, 3.82, 42.23], [-9.79, 4.51, 40.6], [-6.26, 1.87, 40.59], [-9.75, 1.2, 40.62], [-6.29, 3.83, 40.62], [-7.13, 4.5, 39.01], [-8.92, 1.86, 39.01], [-7.11, 1.19, 39.01], [-8.93, 3.83, 39.01], [-9.78, 4.5, 37.4], [-6.27, 1.86, 37.4], [-9.76, 1.19, 37.4], [-6.28, 3.83, 37.4], [-7.13, 4.5, 35.79], [-8.92, 1.86, 35.79], [-7.11, 1.19, 35.79], [-8.93, 3.83, 35.79], [-9.78, 4.5, 34.18], [-6.27, 1.86, 34.18], [-9.76, 1.19, 34.18], [-6.28, 3.83, 34.18], [-7.13, 4.5, 32.57], [-8.92, 1.86, 32.57], [-7.11, 1.19, 32.57], [-8.93, 3.83, 32.57], [-9.78, 4.5, 30.97], [-6.26, 1.86, 30.96], [-9.76, 1.19, 30.96], [-6.27, 3.81, 30.98], [-7.13, 4.49, 29.41], [-8.92, 1.86, 29.34], [-7.11, 1.17, 29.34], [-8.93, 3.82, 29.38], [-9.81, 4.49, 27.76], [-6.24, 1.82, 27.71], [-9.78, 1.18, 27.73], [-6.25, 3.78, 27.79], [-7.36, 4.54, 26.5], [-8.88, 1.91, 26.17], [-7.14, 1.08, 26.16], [-8.99, 3.79, 26.19], [-4.66, 4.64, 43.62], [-0.79, 2.01, 43.62], [-4.44, 1.18, 43.85], [-1.0, 3.82, 43.85], [-1.85, 4.5, 42.26], [-3.6, 1.87, 42.26], [-1.81, 1.19, 42.23], [-3.64, 3.82, 42.23], [-4.49, 4.51, 40.6], [-0.96, 1.87, 40.59], [-4.45, 1.2, 40.62], [-0.99, 3.83, 40.62], [-1.83, 4.5, 39.01], [-3.62, 1.86, 39.01], [-1.81, 1.19, 39.01], [-3.63, 3.83, 39.01], [-4.48, 4.5, 37.4], [-0.97, 1.86, 37.4], [-4.46, 1.19, 37.4], [-0.98, 3.83, 37.4], [-1.83, 4.5, 35.79], [-3.62, 1.86, 35.79], [-1.81, 1.19, 35.79], [-3.63, 3.83, 35.79], [-4.48, 4.5, 34.18], [-0.97, 1.86, 34.18], [-4.46, 1.19, 34.18], [-0.98, 3.83, 34.18], [-1.83, 4.5, 32.57], [-3.62, 1.86, 32.57], [-1.81, 1.19, 32.57], [-3.63, 3.83, 32.57], [-4.47, 4.5, 30.96], [-0.96, 1.87, 30.97], [-4.46, 1.19, 30.95], [-0.98, 3.82, 30.98], [-1.85, 4.52, 29.4], [-3.62, 1.88, 29.34], [-1.81, 1.2, 29.37], [-3.65, 3.84, 29.34], [-4.47, 4.53, 27.69], [-0.98, 1.86, 27.72], [-4.45, 1.22, 27.71], [-0.99, 3.81, 27.79], [-1.96, 4.65, 26.4], [-3.56, 2.01, 26.13], [-1.84, 1.2, 26.17], [-3.62, 3.91, 26.08]], "largest_force_eV_per_A": 0.177}, "run_times": ["structure search with the learned potential PET-MAD and D3 (180 atoms): 793 s on 16 vCPUs (AMD EPYC).", "r²SCAN+rVV10 potentials and edges of a bulk crystal in our DFT code, 2 runs (4 atoms): 4 to 6 s each on 16 vCPUs (AMD EPYC, Intel Xeon).", "HSE06 band edges of a bulk crystal in our DFT code, 2 runs (4 atoms): 6 to 9 s each on 16 vCPUs (AMD EPYC, Intel Xeon).", "r²SCAN+rVV10 relaxation of a slab in our DFT code, 3 runs (84 to 180 atoms): 81 to 764 s each on 16 vCPUs (AMD EPYC).", "r²SCAN+rVV10 single point of a slab in our DFT code, 3 runs (84 to 180 atoms): 26 to 160 s each on 16 vCPUs (AMD EPYC)."]}